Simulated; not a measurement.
{"formula": "LaNi2Au3", "space_group": "Imm2", "property": "plasma frequency and Fermi velocity", "method": {"name": "r²SCAN", "program": "The DFT code and BoltzTraP2 26.3.1", "known_error": "In our tests on 28 metals, its plasma frequencies missed the measured ones by 13% in the median and were mostly too high, most of all in the magnets Fe and FeSn, at 1.7 and 2.6 times the measured."}, "notes": ["BoltzTraP2 interpolated the bands from 749 irreducible k-points. The sums over the Fermi surface are at 300 K, without spin–orbit coupling. The plasma frequency is Drude's, unscreened. All electrons are taken to have one mean free path λ, which isn't calculated. Correlations that make electrons heavier are left out."], "structure": {"cell": {"a": 5.487, "b": 5.29, "c": 7.249}, "sites": [["La", "2a", 0, 0, 0], ["Ni", "4d", 0, 0.2551, 0.3721], ["Au", "2b", 0, 0.5, 0.7277], ["Au", "4c", 0.2489, 0, 0.6145]], "relaxed_in": "r²SCAN", "starting_structure": "a guess, made by putting other elements into a structure that a learned potential had relaxed, and scaling its cell"}, "values": {"plasma_frequency_eV": 2.03, "rms_fermi_velocity_1e5_m_per_s": 3.36, "resistivity_times_mean_free_path_1e-16_ohm_m2": 42.5, "lowest_plasma_frequency_eV": 1.79, "highest_plasma_frequency_eV": 2.18, "resistivity_times_mean_free_path_along_best_axis_1e-16_ohm_m2": 37.6, "resistivity_times_mean_free_path_along_worst_axis_1e-16_ohm_m2": 50.8}, "ground_state": {"method": "r²SCAN", "program": "dft", "energy_above_hull_meV_per_atom": 93, "magnetic_order": "none"}, "notes_on_the_results": {"notes": ["The plasma frequency is 2.18 eV along a, 2.10 along c and 1.79 along b, with a root mean square of 2.03. On their own k-mesh, these sums have 0.24 states per eV and atom at the Fermi level.", "The resistivity times λ is 37.6 × 10⁻¹⁶ Ω m² along a, 41.2 along c and 50.8 along b, with a harmonic mean of 42.5."]}, "run_times": {"this_property": ["r²SCAN single point with band energies (6 atoms, 432 k-points, bands at 125 k-points): 28 s on 4 vCPUs (AMD EPYC).", "r²SCAN single point with band energies, 4 runs (6 atoms, 432 k-points): from 10 s (bands at 308 k-points) to 23 s (bands at 749 k-points) on 16 vCPUs (AMD EPYC), summing to 64 s.", "BoltzTraP2, band interpolation and Boltzmann transport, 3 runs (6 atoms, 6 bands): from 3 s (125 irreducible k-points) to 5 s (749 irreducible k-points) on 4 vCPUs (AMD EPYC), summing to 11 s.", "Together these used 20 vCPU-minutes."]}}